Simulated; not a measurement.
{"material": "I4/mmm SrO₂(001) on Fd-3m Si(100)", "family": "junctions of semiconductors and insulators", "design": {"substrate": "Si", "film": "SrO2", "fit": 1}, "method": "One abrupt interface between two stoichiometric slabs in vacuum, at 0 K, with the film strained to the substrate. Indices are on the axes of each space group's standard setting. Each crystal was relaxed beforehand in r²SCAN+rVV10 in VASP. The learned potential PET-MAD ranked its faces and endings, and with D3 chose the arrangement, and but for magnetic metals and some other magnets set the film's thinning and inner displacements and each slab's far face, which DFT holds as they are. r²SCAN+rVV10 in our DFT code (PAW, 480 eV, dipole correction) relaxed up to 6 Å on each side of the interface, and the same atoms of each slab alone, for up to three pairs of endings. The values are those of the pair with the highest work of separation less the cost of its two cuts, which is the potential's less what the bare slabs gain in DFT. Band edges are those of the unstrained bulk crystals in HSE06, plus any spin–orbit shift from r²SCAN in VASP, lined up by the atoms' potentials in each slab's middle, and followed to the interface along any field there.", "check_against_measurements": {"summary": "The valence offsets were compared with published measurements on 103 pairs, whatever face was measured, and the conduction offsets on 40, many of them derived from measured gaps. They were 0.91 and 0.93 eV off (root mean square). Half of the valence offsets were within 0.38 eV, but 19 missed by over 1 eV, and the worst by 3.9 eV. Sorted afterwards, those with a face that is said to be made neutral by a partly filled plane, or with a warning of a field, did no better than predicting no change, and those with a gap of over 6 eV were about 1.2 eV off. The work and the dipole are unchecked. About a fifth of the library was added after this comparison: most of its magnets, ordered alloys and semimetals, every crystal of over 24 atoms, and those with Pr, Nd or a noble gas.", "properties": {"valence offset": {"bar": "missed, with a mean error in a change of 0.92 eV, against a bar of 0.35 and 1.76 for predicting no change", "least_change_taken_as_resolved": "0.95 eV"}, "conduction offset": {"bar": "missed, with a mean error in a change of 0.70 eV, against a bar of 0.35 and 1.42 for predicting no change", "least_change_taken_as_resolved": "0.95 eV"}}}, "known_limit": "Our DFT code often warns that a k-mesh, which is shifted off Γ, lacks the crystal's symmetry. For 107 bulk crystals with that warning, the HSE06 gaps were within 0.1 eV of VASP's. Its effect on the slabs is untested.", "warnings": ["Nothing tests how far the two crystals would react in time, or whether this interface could be grown. Other faces, endings or oxygen contents can give very different values."], "caution": "Some of these results are doubtful; see the notes after them.", "substrate": {"formula": "Si", "space_group": "Fd-3m", "lattice_lengths_A": [5.431, 5.431, 5.431], "face": "(100)", "cells_in_the_ending": 1, "outer_planes_before_relaxing": "Si, Si at 1.4 Å, Si at 2.7 Å", "hse06_gap_eV": 1.12, "r2scan_rvv10_gap_without_spin_orbit_coupling_eV": 0.72, "spin_orbit_coupling_included": false, "bare_ionisation_energy_eV": 5.37, "bare_electron_affinity_eV": 4.25}, "film": {"formula": "SrO2", "space_group": "I4/mmm", "lattice_lengths_A": [3.532, 3.532, 6.64], "face": "(001)", "cells_in_the_ending": 1, "outer_planes_before_relaxing": "O, Sr at 0.7 Å, O at 1.5 Å", "on_the_relaxed_bare_face": "each element's outermost atom lies at a depth of 0.0 Å for O and 0.8 Å for Sr", "note": "The lattice lengths are the unstrained crystal's, and the bare levels the strained film's.", "hse06_gap_eV": 4.7, "r2scan_rvv10_gap_without_spin_orbit_coupling_eV": 3.46, "spin_orbit_coupling_included": true, "bare_ionisation_energy_eV": 5.91, "bare_electron_affinity_eV": 1.2}, "fit": "5 cells of SrO₂(001) on 4 of Si(100), with [2-10] along [011], in 59.0 Å² and 166 atoms; the film is strained by −2.7% and −2.7% in the plane and +1.9% along its normal", "values": {"valence_offset_eV": -1.56, "conduction_offset_eV": 2.03, "work_of_separation_J_per_m2": 3.76, "shortest_distance_across_A": 1.58, "interface_dipole_eV": -1.02, "alignment": "straddling (type I), with the lower conduction edge in Si and the higher valence edge in Si"}, "standard_errors": {}, "definitions": {"valence_offset_eV": "The film's valence edge less the substrate's.", "conduction_offset_eV": "The film's conduction edge less the substrate's.", "work_of_separation_J_per_m2": "The energy to part the interface into two relaxed slabs, with the film still strained.", "shortest_distance_across_A": "The shortest distance between an atom of the substrate and one of the film.", "interface_dipole_eV": "How far joining raises the film's levels against the substrate's, from where a common vacuum level puts them."}, "search": ["the learned potential PET-MAD, with D3's dispersion, relaxed 32 placings, and has a work of separation of 3.39 J/m² for this one", "Si ends, before relaxing and in one cell of its face, in Si, Si at 1.4 Å, Si at 2.7 Å", "SrO₂ ends, before relaxing and in one cell of its face, in O, Sr at 0.7 Å, O at 1.5 Å", "the far face of Si, away from the interface, is capped with hydrogen, which the count of atoms includes"], "other_endings": [], "bonding": "shortest distance across 1.58 Å (O–Si, the film's atom first); contacts within 1.17 times their covalent radii and 0.7 Å of both atoms' shortest: O–Si 10.2 per nm² at 1.58–1.73 Å", "structure": {"cell_A": [[7.681, 0.0, 0.0], [0.0, 7.681, 0.0], [0.0, 0.0, 57.6]], "symbols": "Si Si Si Si Si Si Si Si Si Si Si Si Si Si Si Si Si H H Si Si Si Si Si Si Si Si Si Si Si Si Si Si Si Si Si H H Si Si Si Si Si Si Si Si Si Si Si Si Si Si Si Si Si H H Si Si Si Si Si Si Si Si Si Si Si Si Si Si Si Si Si H H O Sr O O Sr O O Sr O O Sr O O Sr O O Sr O O Sr O O Sr O O Sr O O Sr O O Sr O O Sr O O Sr O O Sr O O Sr O O Sr O O Sr O O Sr O O Sr O O Sr O O Sr O O Sr O O Sr O O Sr O O Sr O O Sr O O Sr O O Sr O O Sr O O Sr O", "substrate_atoms": 76, "positions_from_the_learned_potential_A": [[1.92, 2.22, 8.22], [7.68, 1.9, 9.51], [0.0, 7.66, 10.87], [1.92, 0.0, 12.22], [1.92, 1.92, 13.58], [0.0, 1.92, 14.94], [0.0, 0.0, 16.29], [1.92, 0.0, 17.65], [1.92, 1.92, 19.01], [0.0, 1.92, 20.37], [0.0, 0.0, 21.72], [1.92, 0.0, 23.08], [1.92, 1.92, 24.44], [7.68, 1.94, 25.78], [0.0, 0.06, 27.16], [1.92, 0.07, 28.53], [2.69, 1.92, 29.82], [1.91, 3.69, 8.0], [1.92, 1.66, 6.85], [1.92, 6.06, 8.22], [7.68, 5.74, 9.51], [0.0, 3.82, 10.87], [1.92, 3.84, 12.22], [1.92, 5.76, 13.58], [0.0, 5.76, 14.94], [0.0, 3.84, 16.29], [1.92, 3.84, 17.65], [1.92, 5.76, 19.01], [0.0, 5.76, 20.37], [0.0, 3.84, 21.72], [1.92, 3.84, 23.08], [1.92, 5.76, 24.44], [0.01, 5.75, 25.85], [0.06, 3.79, 27.22], [1.99, 3.86, 28.63], [1.65, 5.85, 29.9], [1.91, 7.53, 8.0], [1.92, 5.5, 6.85], [5.76, 2.22, 8.22], [3.84, 1.9, 9.51], [3.84, 7.66, 10.87], [5.76, 0.0, 12.22], [5.76, 1.92, 13.58], [3.84, 1.92, 14.94], [3.84, 0.0, 16.29], [5.76, 0.0, 17.65], [5.76, 1.92, 19.01], [3.84, 1.92, 20.37], [3.84, 0.0, 21.72], [5.76, 0.0, 23.08], [5.76, 1.92, 24.44], [3.84, 1.92, 25.8], [3.77, 7.62, 27.09], [5.67, 0.02, 28.41], [5.21, 1.82, 29.84], [5.75, 3.69, 8.0], [5.76, 1.66, 6.85], [5.76, 6.06, 8.22], [3.84, 5.74, 9.51], [3.84, 3.82, 10.87], [5.76, 3.84, 12.22], [5.76, 5.76, 13.58], [3.84, 5.76, 14.94], [3.84, 3.84, 16.29], [5.76, 3.84, 17.65], [5.76, 5.76, 19.01], [3.84, 5.76, 20.37], [3.84, 3.84, 21.72], [5.76, 3.84, 23.08], [5.76, 5.76, 24.44], [3.83, 5.74, 25.75], [3.83, 3.87, 27.16], [5.74, 3.73, 28.52], [6.17, 5.74, 29.56], [5.75, 7.53, 8.0], [5.76, 5.5, 6.85], [0.26, 3.12, 50.75], [1.03, 5.43, 49.96], [0.26, 3.12, 49.24], [1.03, 5.44, 47.35], [1.8, 0.06, 46.6], [1.03, 5.43, 45.85], [1.8, 0.06, 43.98], [1.03, 5.44, 43.23], [1.8, 0.06, 42.47], [1.03, 5.43, 40.6], [1.8, 0.06, 39.84], [1.03, 5.43, 39.09], [1.8, 0.06, 37.21], [1.03, 5.42, 36.26], [1.84, 0.14, 35.72], [0.96, 5.31, 33.69], [1.77, 7.59, 33.17], [7.65, 5.8, 30.25], [1.8, 0.05, 50.75], [2.57, 2.36, 49.96], [1.8, 0.05, 49.24], [2.56, 2.37, 47.35], [3.33, 4.67, 46.6], [2.57, 2.36, 45.85], [3.33, 4.67, 43.98], [2.57, 2.36, 43.23], [3.33, 4.67, 42.47], [2.57, 2.36, 40.6], [3.33, 4.67, 39.84], [2.57, 2.36, 39.09], [3.33, 4.67, 37.21], [2.54, 2.36, 36.68], [3.35, 4.56, 35.72], [2.59, 2.38, 32.47], [3.3, 4.8, 33.18], [1.89, 1.74, 31.32], [4.87, 1.59, 50.75], [5.64, 3.89, 49.96], [4.87, 1.59, 49.24], [5.63, 3.9, 47.35], [6.4, 6.2, 46.6], [5.64, 3.9, 45.85], [6.41, 6.2, 43.98], [5.64, 3.9, 43.23], [6.41, 6.2, 42.47], [5.64, 3.9, 40.6], [6.41, 6.2, 39.84], [5.64, 3.9, 39.09], [6.41, 6.2, 37.21], [5.66, 3.9, 36.51], [6.39, 6.18, 35.74], [5.57, 3.92, 33.76], [6.43, 6.26, 33.33], [5.57, 4.16, 32.28], [6.41, 6.19, 50.75], [7.17, 0.82, 49.96], [6.41, 6.2, 49.24], [7.17, 0.83, 47.35], [0.26, 3.13, 46.6], [7.17, 0.83, 45.85], [0.26, 3.13, 43.98], [7.17, 0.83, 43.23], [0.26, 3.13, 42.47], [7.17, 0.83, 40.6], [0.26, 3.13, 39.84], [7.17, 0.83, 39.09], [0.26, 3.13, 37.21], [7.18, 0.83, 36.3], [0.3, 3.11, 35.72], [7.26, 0.85, 33.76], [0.1, 3.07, 32.89], [6.04, 1.57, 31.16], [3.33, 4.66, 50.75], [4.1, 6.96, 49.96], [3.33, 4.66, 49.24], [4.1, 6.97, 47.35], [4.87, 1.6, 46.6], [4.1, 6.97, 45.85], [4.87, 1.59, 43.98], [4.1, 6.97, 43.23], [4.87, 1.59, 42.47], [4.1, 6.97, 40.6], [4.87, 1.59, 39.84], [4.1, 6.97, 39.09], [4.87, 1.59, 37.21], [4.09, 6.97, 36.33], [4.79, 1.67, 35.73], [4.09, 7.02, 33.75], [4.94, 1.52, 33.3], [2.52, 6.02, 31.19]], "relaxed_positions_A": [[1.92, 2.22, 8.22], [7.68, 1.9, 9.51], [0.0, 7.66, 10.87], [1.92, 0.0, 12.22], [1.92, 1.92, 13.58], [0.0, 1.92, 14.94], [0.0, 0.0, 16.29], [1.92, 0.0, 17.65], [1.92, 1.92, 19.01], [0.0, 1.92, 20.37], [0.0, 0.0, 21.72], [1.92, 0.0, 23.08], [1.92, 1.92, 24.44], [7.68, 1.92, 25.79], [-0.05, 0.04, 27.19], [1.89, 0.1, 28.52], [2.75, 1.97, 29.76], [1.91, 3.69, 8.0], [1.92, 1.66, 6.85], [1.92, 6.06, 8.22], [7.68, 5.74, 9.51], [0.0, 3.82, 10.87], [1.92, 3.84, 12.22], [1.92, 5.76, 13.58], [0.0, 5.76, 14.94], [0.0, 3.84, 16.29], [1.92, 3.84, 17.65], [1.92, 5.76, 19.01], [0.0, 5.76, 20.37], [0.0, 3.84, 21.72], [1.92, 3.84, 23.08], [1.92, 5.76, 24.44], [0.01, 5.75, 25.85], [0.08, 3.79, 27.21], [2.02, 3.91, 28.62], [1.61, 5.91, 29.9], [1.91, 7.53, 8.0], [1.92, 5.5, 6.85], [5.76, 2.22, 8.22], [3.84, 1.9, 9.51], [3.84, 7.66, 10.87], [5.76, 0.0, 12.22], [5.76, 1.92, 13.58], [3.84, 1.92, 14.94], [3.84, 0.0, 16.29], [5.76, 0.0, 17.65], [5.76, 1.92, 19.01], [3.84, 1.92, 20.37], [3.84, 0.0, 21.72], [5.76, 0.0, 23.08], [5.76, 1.92, 24.44], [3.84, 1.91, 25.82], [3.79, 7.61, 27.14], [5.67, -0.12, 28.55], [5.27, 1.81, 29.81], [5.75, 3.69, 8.0], [5.76, 1.66, 6.85], [5.76, 6.06, 8.22], [3.84, 5.74, 9.51], [3.84, 3.82, 10.87], [5.76, 3.84, 12.22], [5.76, 5.76, 13.58], [3.84, 5.76, 14.94], [3.84, 3.84, 16.29], [5.76, 3.84, 17.65], [5.76, 5.76, 19.01], [3.84, 5.76, 20.37], [3.84, 3.84, 21.72], [5.76, 3.84, 23.08], [5.76, 5.76, 24.44], [3.83, 5.75, 25.75], [3.86, 3.88, 27.15], [5.78, 3.7, 28.49], [6.1, 5.58, 29.83], [5.75, 7.53, 8.0], [5.76, 5.5, 6.85], [0.35, 3.36, 50.65], [1.12, 5.66, 49.85], [0.35, 3.36, 49.14], [1.11, 5.67, 47.24], [1.88, 0.29, 46.49], [1.12, 5.67, 45.75], [1.88, 0.29, 43.87], [1.12, 5.67, 43.12], [1.88, 0.29, 42.36], [1.11, 5.67, 40.49], [1.88, 0.29, 39.74], [1.12, 5.67, 38.98], [1.88, 0.29, 37.11], [1.11, 5.64, 36.13], [1.92, 0.36, 35.62], [1.01, 5.51, 33.65], [1.87, 7.82, 33.14], [7.67, 5.68, 30.36], [1.88, 0.28, 50.65], [2.65, 2.59, 49.85], [1.88, 0.29, 49.14], [2.65, 2.6, 47.24], [3.42, 4.9, 46.49], [2.65, 2.6, 45.75], [3.42, 4.9, 43.87], [2.65, 2.6, 43.12], [3.42, 4.9, 42.36], [2.65, 2.6, 40.49], [3.42, 4.9, 39.74], [2.65, 2.6, 38.98], [3.42, 4.9, 37.11], [2.61, 2.6, 36.58], [3.5, 4.78, 35.61], [2.69, 2.63, 32.43], [3.35, 5.07, 33.05], [2.01, 1.86, 31.32], [4.95, 1.82, 50.65], [5.72, 4.13, 49.85], [4.96, 1.82, 49.14], [5.72, 4.14, 47.24], [6.49, 6.44, 46.49], [5.72, 4.13, 45.75], [6.49, 6.44, 43.87], [5.72, 4.13, 43.12], [6.49, 6.44, 42.36], [5.72, 4.13, 40.49], [6.49, 6.44, 39.74], [5.72, 4.13, 38.98], [6.49, 6.44, 37.11], [5.76, 4.14, 36.6], [6.45, 6.36, 35.62], [5.71, 4.43, 32.24], [6.57, 6.63, 33.16], [5.25, 5.51, 31.3], [6.49, 6.43, 50.65], [7.26, 1.05, 49.85], [6.49, 6.43, 49.14], [7.26, 1.06, 47.24], [0.34, 3.37, 46.49], [7.26, 1.06, 45.75], [0.35, 3.37, 43.87], [7.26, 1.06, 43.12], [0.35, 3.37, 42.36], [7.26, 1.06, 40.49], [0.35, 3.37, 39.74], [7.26, 1.06, 38.98], [0.35, 3.37, 37.11], [7.27, 1.07, 36.19], [0.33, 3.36, 35.61], [7.35, 1.2, 33.69], [0.25, 3.3, 32.57], [6.07, 1.72, 31.19], [3.42, 4.89, 50.65], [4.19, 7.2, 49.85], [3.42, 4.89, 49.14], [4.18, 7.21, 47.24], [4.95, 1.83, 46.49], [4.19, 7.21, 45.75], [4.96, 1.83, 43.87], [4.19, 7.21, 43.12], [4.96, 1.83, 42.36], [4.19, 7.21, 40.49], [4.96, 1.83, 39.74], [4.19, 7.21, 38.98], [4.96, 1.83, 37.11], [4.18, 7.2, 36.24], [4.88, 1.96, 35.63], [4.21, 7.28, 33.7], [4.99, 1.78, 33.27], [2.43, 6.23, 31.21]], "largest_force_eV_per_A": 0.027}, "notes_on_the_results": {"warnings": ["In the slab of SrO₂, the elements' potentials have shifted from the bulk's by amounts that differ by 0.38 eV, and their mean places its edges.", "The joined cell has rearranged, moving an atom of O in SrO₂ by 2.2 Å, and another search could end elsewhere.", "The crystals have begun to react or mix, and the values include that. These atoms have lost at least half of their shortest bonds to their own crystal, and are bonded to the other: 3 O of SrO₂ (from O to Si)."]}, "run_times": ["structure search with the learned potential PET-MAD and D3 (166 atoms): 512 s on 16 vCPUs (AMD EPYC).", "r²SCAN+rVV10 potentials and edges of a bulk crystal in our DFT code, 2 runs (2 to 3 atoms): 5 to 7 s each on 16 vCPUs (Intel Xeon).", "HSE06 band edges of a bulk crystal in our DFT code, 2 runs (2 to 3 atoms): 6 to 8 s each on 16 vCPUs (Intel Xeon).", "r²SCAN+rVV10 relaxation of a slab in our DFT code, 4 runs (76 to 166 atoms): 50 to 946 s each on 16 vCPUs (AMD EPYC, Intel Xeon).", "r²SCAN+rVV10 single point of a slab in our DFT code, 3 runs (76 to 166 atoms): 28 to 245 s each on 16 vCPUs (AMD EPYC, Intel Xeon)."]}